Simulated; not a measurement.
{"property": "nucleation of a metal on a surface: a small cluster, flat against heaped", "metal": "Ir", "atoms": 2, "substrate": "monolayer WS₂", "series": ["Ir clusters on monolayer WS₂, by the number of atoms", "Clusters of 2 atoms on monolayer WS₂, by the metal", "Clusters of 2 Ir atoms, by the substrate"], "slab": "It's one free-standing layer. Its cell has 48 atoms.", "method": "Plane-wave PAW DFT, with a dipole correction, a 2×2 k-mesh and 0.03 eV of Gaussian smearing, from which the energies are extrapolated to none. r²SCAN+rVV10 (cutoff 570 eV) chose the structures. PBEsol (420 eV) and rev-vdW-DF2 (420 eV) relaxed those again wherever they give a value, with no wider search. Each of these has its own lattice constant. HSE06+D3(BJ) (420 eV) gives single points on r²SCAN+rVV10's structures. In the DFT code each final energy had a search for lower electronic states with collinear spins, which doesn't try every magnetic order. There is no spin–orbit, zero-point or thermal term, and no vibrations were calculated. The free atom is in each method's lowest state, which needn't be the real atom's.", "search": "The learned potentials PET-MAD-S v1.6.0 and PET-OMat-S v1.0.0 (with D3) and a third one relaxed 350 random, grown and altered starts, and any that split or came within 4.3 Å of its periodic image was dropped. r²SCAN+rVV10 at 450 eV on a 1×1 k-mesh shifted off Γ began to relax 18 of their low structures, and went on with 9, of which 5 had the full settings. A potential also chose some of the relaxations' steps, but every structure here ends on DFT's own forces (at most 0.06 eV/Å, or 0.08 in the other relaxed methods).", "definitions": "A cluster is heaped if an atom sits on top of others, or stands over 1.2 Å above one and clearly further from the slab, so an upright one counts. Any other is called flat, and can be tilted, puckered or even three-dimensional. Either may be a saddle. One under which a bond of the slab has parted counts apart, as reacted. Reactions, alloying and defects weren't searched for. But for their difference, the energies are of the lower of flat and heaped, and a positive binding is a gain.", "known_errors": "This method missed our own marks against measurements. In r²SCAN+rVV10, dimers' binding on metals had a median error of 47% (0.09 eV; always guessing the measured median gives 34%), too strong in 6 of 14, with the right sign in 10 of 11 changes over 0.1 eV. Lone atoms' binding, nearly all on metals, had a median error of 26% (0.53 eV; always guessing the measured median gives 15%), too strong in 21 of 26, with the right sign in 48 of 62 changes over 0.1 eV. Whether the flat cluster of six is the lower gave the observed wetting in 50 of 59 pairs, and wrongly said 'wets' in 9 and 'does not wet' in 0, while guessing that metals alone are wetted gets 50. No nitride, silica or passivated face was among these. A search of twice the effort from another seed, on 25 random pairs of this sort, ended over 0.1 eV lower for 8 of 129 structures and as much higher for 1 (by at most 1.2 eV, or 11% of that one's binding against free atoms). It found 6 forms that the first hadn't, and missed 3. With a denser mesh (and a metal one layer thicker) or a wider sheet, the binding per atom of 12 clusters of four against free atoms moved by at most 0.09 eV (2%). Heaped less flat moved by at most 0.11 eV (10% of its mean size), but for one case whose new search missed the lowest heap, by 2.0 eV.", "doubts": ["Some of these results are doubtful; see the notes after them."], "note": "Its flat form's atoms differ in height by 0.9 Å, so that form isn't a level layer.", "energies_eV": {"heaped less flat, for the whole cluster (positive if flat is lower)": {"r²SCAN+rVV10": -0.1, "PBEsol": 0.24, "rev-vdW-DF2": 0.04, "HSE06+D3(BJ)": 0.09}, "binding per atom, against lone adatoms": {"r²SCAN+rVV10": 0.49, "PBEsol": 0.33, "rev-vdW-DF2": 0.44, "HSE06+D3(BJ)": 0.37}, "binding of the last atom, against a lone adatom": {"r²SCAN+rVV10": 0.97, "PBEsol": 0.65, "rev-vdW-DF2": 0.88, "HSE06+D3(BJ)": 0.73}, "energy per atom over the bulk metal": {"r²SCAN+rVV10": 4.29, "PBEsol": 4.31, "rev-vdW-DF2": 4.18}, "binding per atom, against free atoms": {"r²SCAN+rVV10": 3.29, "PBEsol": 4.06, "rev-vdW-DF2": 3.52, "HSE06+D3(BJ)": 3.11}}, "agreement_on_the_sign": {"heaped less flat, for the whole cluster (positive if flat is lower)": "the methods disagree", "binding per atom, against lone adatoms": "all 4 methods agree"}, "reacted_over_the_lowest_intact_in_r²SCAN+rVV10_eV": -2.17, "structures_in_r²SCAN+rVV10": {"surface_cell_ang": [[12.68, 0.0], [6.34, 10.98]], "flat": {"shape": "a line", "raised_atoms": 0, "distances_between_neighbours_ang": [2.47], "each_atom's_nearest_in_the_slab_ang": ["S 2.19, S 2.30, S 2.30", "S 2.14"], "heights_over_the_clean_slab's_highest_atom_but_H_ang": [1.2, 2.14], "largest_move_of_a_slab_atom_but_H_ang": 0.19, "bader_charge_e": 0.06, "atoms'_Hirshfeld_moments_muB": [0.5, 1.0], "moment_of_the_cell_muB": 2.0, "highest_filled_and_lowest_empty_level_on_the_mesh_from_the_vacuum_eV": [-4.93, -4.33], "binding_within_the_cluster_lifted_off_and_frozen_eV": 3.59, "binding_of_that_frozen_cluster_to_the_slab_eV": 2.89, "distance_to_its_periodic_image_ang": 10.8, "atoms_from_its_middle_ang": ["Ir -0.99 -0.57 -0.47", "Ir 0.99 0.57 0.47"], "nearest_slab_atoms_ang": ["S 0.62 0.36 -1.62", "S -1.14 -2.55 -1.62", "S -2.78 0.29 -1.62", "W -1.15 -0.66 -3.22"]}, "heaped": {"shape": "a line", "raised_atoms": 1, "distances_between_neighbours_ang": [2.3], "each_atom's_nearest_in_the_slab_ang": ["S 4.06", "S 2.30, S 2.30, S 2.31"], "heights_over_the_clean_slab's_highest_atom_but_H_ang": [3.64, 1.34], "largest_move_of_a_slab_atom_but_H_ang": 0.09, "bader_charge_e": 0.09, "atoms'_Hirshfeld_moments_muB": [2.3, 0.8], "moment_of_the_cell_muB": 4.0, "highest_filled_and_lowest_empty_level_on_the_mesh_from_the_vacuum_eV": [-5.2, -4.64], "binding_within_the_cluster_lifted_off_and_frozen_eV": 3.95, "binding_of_that_frozen_cluster_to_the_slab_eV": 2.62, "distance_to_its_periodic_image_ang": 12.7, "atoms_from_its_middle_ang": ["Ir 0.00 0.00 1.15", "Ir 0.00 0.00 -1.15"], "nearest_slab_atoms_ang": ["S 1.65 0.96 -2.44", "S 0.00 -1.90 -2.44", "S -1.65 0.96 -2.44", "W 0.00 0.00 -4.02"]}, "reacted": {"shape": "a line", "distances_between_neighbours_ang": [2.42], "each_atom's_nearest_in_the_slab_ang": ["S 2.33, W 2.61, W 2.61", "S 2.19, S 2.26, S 2.26"], "heights_over_the_clean_slab's_highest_atom_but_H_ang": [0.32, 1.26], "slab_bonds_parted": {"S–W": 3}, "largest_move_of_a_slab_atom_but_H_ang": 2.59, "bader_charge_e": 0.08, "atoms'_Hirshfeld_moments_muB": [0.0, 0.0], "moment_of_the_cell_muB": 0.0, "highest_filled_and_lowest_empty_level_on_the_mesh_from_the_vacuum_eV": [-5.38, -5.02], "distance_to_its_periodic_image_ang": 10.8, "atoms_from_its_middle_ang": ["Ir 0.00 -1.11 -0.47", "Ir 0.00 1.11 0.47"], "nearest_slab_atoms_ang": ["S 0.00 -0.63 1.80", "S 1.63 2.10 -0.75", "S -1.62 2.10 -0.75", "W -1.58 -1.70 -2.47", "W 1.59 -1.70 -2.46", "W 0.00 0.97 -2.29", "S -1.54 -3.47 -0.87", "S 1.55 -3.47 -0.87", "S -3.14 -0.79 -0.86", "S 3.14 -0.79 -0.86"]}}, "states_in_HSE06+D3(BJ)": {"flat": {"moment_of_the_cell_muB": 2.0, "highest_filled_and_lowest_empty_level_on_the_mesh_from_the_vacuum_eV": [-5.13, -3.97]}, "heaped": {"moment_of_the_cell_muB": 4.0, "highest_filled_and_lowest_empty_level_on_the_mesh_from_the_vacuum_eV": [-5.46, -4.38]}, "clean slab": {"band_edges_from_the_vacuum_on_a_3x3_mesh_through_Gamma_eV": [-6.12, -3.79]}, "D3's_part_of_heaped_less_flat_which_can_jump_with_coordination_eV": 0.29}, "lone_adatom": {"binding_against_the_free_atom_eV": {"r²SCAN+rVV10": 2.8, "PBEsol": 3.74, "rev-vdW-DF2": 3.09, "HSE06+D3(BJ)": 2.74}, "in_r²SCAN+rVV10": {"each_atom's_nearest_in_the_slab_ang": ["S 2.22, S 2.24, S 2.24"], "heights_over_the_clean_slab's_highest_atom_but_H_ang": [1.14], "largest_move_of_a_slab_atom_but_H_ang": 0.17, "bader_charge_e": 0.15, "atoms'_Hirshfeld_moments_muB": [0.6], "moment_of_the_cell_muB": 1.0, "highest_filled_and_lowest_empty_level_on_the_mesh_from_the_vacuum_eV": [-5.17, -4.82]}}, "free_atom's_unpaired_electrons": {"r²SCAN+rVV10": 3.0, "PBEsol": 3.0, "rev-vdW-DF2": 3.0, "HSE06+D3(BJ)": 3.0}, "bulk_metal_cohesive_energy_eV": {"r²SCAN+rVV10": 7.58, "PBEsol": 8.38, "rev-vdW-DF2": 7.71}, "clean_slab_in_r²SCAN+rVV10": {"band_edges_from_the_vacuum_on_a_3x3_mesh_through_Gamma_eV": [-5.95, -3.98]}, "notes_on_the_results": {"doubts": ["With 2 Ir a reacted structure lies lower in r²SCAN+rVV10, so the intact ones that the energies use are only metastable."]}, "run_times": ["relaxations with a learned potential, and not DFT, 6 runs (49 to 50 atoms): 1 to 8 s each on one shared H100.", "search for a cluster's structures on the learned potential PET-MAD-S v1.6.0, 2 runs (49 to 50 atoms): 127 to 130 s each on 8 vCPUs (AMD EPYC, Intel Xeon).", "search for a cluster's structures on the learned potential PET-OMat-S v1.0.0, 2 runs (49 to 50 atoms): 102 to 179 s each on 8 vCPUs (AMD EPYC).", "r²SCAN+rVV10 points of a first look at a cluster, in the DFT code, 11 runs (49 to 50 atoms): 77 to 203 s each on 8 vCPUs (AMD EPYC, Intel Xeon).", "r²SCAN+rVV10 points of a first look at a cluster (first steps chosen on PET-MAD-S v1.6.0, corrected to them), in the DFT code, 4 runs (50 atoms): 77 to 367 s each on 8 vCPUs (AMD EPYC).", "r²SCAN+rVV10 points of a first look at a cluster (first steps chosen on PET-OMat-S v1.0.0, corrected to them), in the DFT code, 7 runs (49 to 50 atoms): 103 to 262 s each on 8 vCPUs (AMD EPYC, Intel Xeon).", "r²SCAN+rVV10 points that relax a cluster (first steps chosen on PET-OMat-S v1.0.0, corrected to them), in the DFT code, 3 runs (50 atoms): 70 to 593 s each on 8 vCPUs (AMD EPYC, Intel Xeon).", "r²SCAN+rVV10 points that relax a cluster (first steps chosen on PET-MAD-S v1.6.0, corrected to them), in the DFT code, 2 runs (50 atoms): 56 to 65 s each on 8 vCPUs (AMD EPYC).", "r²SCAN+rVV10 points that relax a cluster, with the search for lower states (first steps chosen on PET-MAD-S v1.6.0, corrected to them), in the DFT code, 2 runs (50 atoms): 490 to 688 s each on 16 vCPUs (Intel Xeon).", "r²SCAN+rVV10 points that relax a cluster, with the search for lower states, in the DFT code, 5 runs (49 to 50 atoms): 203 to 1,747 s each on 16 vCPUs (AMD EPYC, Intel Xeon).", "r²SCAN+rVV10 points that relax a cluster, in the DFT code, 4 runs (49 to 50 atoms): 34 to 48 s each on 8 vCPUs (AMD EPYC).", "PBEsol points that relax a cluster, with the search for lower states, in the DFT code, 3 runs (49 to 50 atoms): 63 to 140 s each on 16 vCPUs (AMD EPYC).", "rev-vdW-DF2 points that relax a cluster, with the search for lower states, in the DFT code, 3 runs (49 to 50 atoms): 76 to 381 s each on 16 vCPUs (AMD EPYC, Intel Xeon).", "HSE06+D3(BJ) single point of a cluster on its slab, with the search for lower states, in the DFT code (50 atoms): 1,154 s on 32 vCPUs (AMD EPYC).", "r²SCAN+rVV10 single points of a cluster lifted off its slab, with the search for lower states, in the DFT code, 2 runs (2 atoms): 278 to 633 s each on 8 vCPUs (Intel Xeon).", "HSE06+D3(BJ) single point of a cluster on its slab, with the search for lower states, in the DFT code, 2 runs (49 to 50 atoms): 41 to 81 s each on one H200.", "r²SCAN+rVV10 scan of a sheet's lattice constant in the DFT code (3 atoms): 13 s on 8 vCPUs (AMD EPYC).", "r²SCAN+rVV10 relaxation of a clean slab (48 atoms): 75 s on 16 vCPUs (AMD EPYC).", "test of whether clusters break a slab's bonds, on the learned potential PET-MAD-S v1.6.0 (52 atoms): 157 s on 4 vCPUs (AMD EPYC).", "test of whether clusters break a slab's bonds, on the learned potential PET-OMat-S v1.0.0 (52 atoms): 70 s on 4 vCPUs (AMD EPYC).", "drawing of a cluster's random starts, 14 runs (49 to 54 atoms): 1 to 4 s each on 4 vCPUs (AMD EPYC, Intel Xeon).", "PBEsol scan of a sheet's lattice constant in the DFT code (3 atoms): 12 s on 8 vCPUs (AMD EPYC).", "PBEsol relaxation of a clean slab, 2 runs (48 atoms): 8 to 68 s each on 16 vCPUs (AMD EPYC).", "rev-vdW-DF2 scan of a sheet's lattice constant in the DFT code (3 atoms): 23 s on 8 vCPUs (AMD EPYC).", "rev-vdW-DF2 relaxation of a clean slab, 2 runs (48 atoms): 11 to 86 s each on 16 vCPUs (AMD EPYC, Intel Xeon).", "r²SCAN+rVV10 single point of a clean slab, with the search for lower states, in the DFT code (48 atoms): 128 s on 16 vCPUs (AMD EPYC).", "r²SCAN+rVV10 states of a free atom in the DFT code (1 atoms): 242 s on 8 vCPUs (AMD EPYC).", "r²SCAN+rVV10 relaxation of a bulk metal in the DFT code (1 atoms): 12 s on 8 vCPUs (AMD EPYC).", "r²SCAN+rVV10 single point of a clean slab, for its band edges, in the DFT code (48 atoms): 8 s on one H200.", "PBEsol single point of a clean slab, with the search for lower states, in the DFT code (48 atoms): 32 s on 16 vCPUs (AMD EPYC).", "PBEsol states of a free atom in the DFT code (1 atoms): 30 s on 8 vCPUs (AMD EPYC).", "PBEsol relaxation of a bulk metal in the DFT code (1 atoms): 8 s on 8 vCPUs (AMD EPYC).", "rev-vdW-DF2 single point of a clean slab, with the search for lower states, in the DFT code (48 atoms): 40 s on 16 vCPUs (AMD EPYC).", "rev-vdW-DF2 states of a free atom in the DFT code (1 atoms): 164 s on 8 vCPUs (AMD EPYC).", "rev-vdW-DF2 relaxation of a bulk metal in the DFT code (1 atoms): 7 s on 8 vCPUs (AMD EPYC).", "HSE06+D3(BJ) single point of a clean slab, with the search for lower states, in the DFT code (48 atoms): 23 s on one H200.", "HSE06+D3(BJ) states of a free atom in the DFT code (1 atoms): 198 s on 8 vCPUs (AMD EPYC).", "HSE06+D3(BJ) single point of a clean slab, for its band edges, in the DFT code (48 atoms): 8 s on one H200."]}